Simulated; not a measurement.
{"series": "The 180° wall on (010), with the tetragonal pattern kept and the polar layers in register, moving so that each oxygen stays within its own tetrahedron of cations, in Hf₀.₅Zr₀.₅O₂ (ordered, in planes that alternate along c), with La in place of Hf, with a charge of −1, at (0, 0, 0) of the non-polar parent's cell", "what_changes": "the biaxial strain", "about": "These values are gathered from the members' own records, and the series may have further members that aren't given here. A pair of members is compared in the methods that have both. The methods disagree on it if two put it in opposite orders, each by more than any stated margin, and it's otherwise too close to tell if one is within that margin. Signs are counted likewise. A percentage is null where the mean size is within the margin. Agreement between methods doesn't show that they're right.", "quantities": [{"quantity": "the defect's binding energy to the wall, in eV", "methods_and_checks": ["Plane-wave PAW DFT at 0 K in the DFT code. The structures are r²SCAN+rVV10's, and the other methods are single points on those, scaled to their own lattices. No measured binding energy was found. In cells of 1.5 to 2.25 times the area, those of 54 cases in wurtzites changed on average by 7% of their mean size (one more took another form), three in PbTiO₃ by 27% and nine in HfO₂ by 23%."], "members": [{"member": "−2%", "note": "At 1 of its places the flat wall was no minimum, and all or part of it moved with no barrier.", "r²SCAN": 0.399, "PBEsol": 0.414, "LDA": 0.423, "HSE06": 0.41}, {"member": "−1%", "note": "From 3 of its places all or part of the flat wall leant or moved, as it relaxed or in the search for lower forms. At its lowest place the wall is partway through a step. Holding it there costs more for a larger area, so the binding depends on the defects' spacing.", "r²SCAN": 0.269, "PBEsol": 0.365, "LDA": 0.507, "HSE06": 0.312}, {"member": "0%", "note": "At 1 of its places the flat wall was no minimum, and all or part of it moved with no barrier.", "r²SCAN": 0.177, "PBEsol": 0.187, "LDA": 0.256, "HSE06": 0.185}, {"member": "+1%", "r²SCAN": 0.143, "PBEsol": 0.155, "LDA": 0.193, "HSE06": 0.14}]}, {"quantity": "the barrier of the step through the defect, as the mean of its two directions, less the clean wall's, in eV", "methods_and_checks": ["Plane-wave PAW DFT at 0 K in the DFT code. The structures are r²SCAN+rVV10's, and the other methods are single points on those, scaled to their own lattices. These barriers are for a periodic cell, and none has been checked against a measurement. In AlN eight defects' effects on one changed by 100% of their mean size, on average, in a cell of twice the area."], "members": [{"member": "−2%", "note": "At 1 of its places the flat wall was no minimum, and all or part of it moved with no barrier. The LDA's value may leave out a well halfway through the step.", "r²SCAN+rVV10": 0.109, "r²SCAN": 0.103, "PBEsol": 0.103, "LDA": 0.1, "HSE06": 0.092}, {"member": "+1%", "note": "The LDA's value may leave out a well halfway through the step.", "r²SCAN+rVV10": 0.035, "r²SCAN": 0.003, "PBEsol": 0.006, "LDA": 0.046, "HSE06": -0.029}], "agreement": {"margin": 0.02, "all methods": {"on_each_member's_sign": {"agree": 1, "disagree": 1}, "on_each_pair's_order": {"agree": 1, "disagree": 0}}, "r²SCAN against r²SCAN+rVV10": {"on_each_member's_sign": {"agree": 1, "disagree": 0, "too_close_to_tell": 1}, "on_each_pair's_order": {"agree": 1, "disagree": 0}, "mean_difference": -0.019, "mean_absolute_difference_as_percent_of_the_mean_size": 26.4, "mean_absolute_difference_in_changes_between_members_as_percent_of_their_mean_size": 35.1}, "PBEsol against r²SCAN+rVV10": {"on_each_member's_sign": {"agree": 1, "disagree": 0, "too_close_to_tell": 1}, "on_each_pair's_order": {"agree": 1, "disagree": 0}, "mean_difference": -0.0175, "mean_absolute_difference_as_percent_of_the_mean_size": 24.3, "mean_absolute_difference_in_changes_between_members_as_percent_of_their_mean_size": 31.1}, "LDA against r²SCAN+rVV10": {"on_each_member's_sign": {"agree": 2, "disagree": 0}, "on_each_pair's_order": {"agree": 1, "disagree": 0}, "mean_difference": 0.001, "mean_absolute_difference_as_percent_of_the_mean_size": 13.9, "mean_absolute_difference_in_changes_between_members_as_percent_of_their_mean_size": 27.0}, "HSE06 against r²SCAN+rVV10": {"on_each_member's_sign": {"agree": 1, "disagree": 1}, "on_each_pair's_order": {"agree": 1, "disagree": 0}, "mean_difference": -0.0405, "mean_absolute_difference_as_percent_of_the_mean_size": 56.2, "mean_absolute_difference_in_changes_between_members_as_percent_of_their_mean_size": 63.5}}}, {"quantity": "the highest climb to pass the defect, in the harder direction, less the clean wall's barrier, in eV", "methods_and_checks": ["Plane-wave PAW DFT at 0 K in the DFT code. The structures are r²SCAN+rVV10's, and the other methods are single points on those, scaled to their own lattices. These barriers are for a periodic cell, and none has been checked against a measurement. In AlN eight defects' effects on one changed by 100% of their mean size, on average, in a cell of twice the area."], "members": [{"member": "−2%", "note": "At 1 of its places the flat wall was no minimum, and all or part of it moved with no barrier. The LDA's value may leave out a well halfway through the step.", "r²SCAN+rVV10": 0.553, "r²SCAN": 0.549, "PBEsol": 0.512, "LDA": 0.483, "HSE06": 0.507}, {"member": "−1%", "note": "From 3 of its places all or part of the flat wall leant or moved, as it relaxed or in the search for lower forms. At its lowest place the wall is partway through a step. Holding it there costs more for a larger area, so the binding depends on the defects' spacing. The LDA's value may leave out a well halfway through the step.", "r²SCAN+rVV10": 0.538, "r²SCAN": 0.474, "PBEsol": 0.531, "LDA": 0.637, "HSE06": 0.472}, {"member": "0%", "note": "At 1 of its places the flat wall was no minimum, and all or part of it moved with no barrier. Band 2 has a well on its way. Between its images the highest climbs, upwards and downwards, are 0.03 and 0.45 eV in r²SCAN+rVV10, while the other values count only its top and its ends. The LDA's value may leave out a well halfway through the step.", "r²SCAN+rVV10": 0.391, "r²SCAN": 0.342, "PBEsol": 0.388, "LDA": 0.519, "HSE06": 0.338}, {"member": "+1%", "note": "The LDA's value may leave out a well halfway through the step.", "r²SCAN+rVV10": 0.244, "r²SCAN": 0.169, "PBEsol": 0.236, "LDA": 0.348, "HSE06": 0.153}], "agreement": {"margin": 0.02, "all methods": {"on_each_member's_sign": {"agree": 4, "disagree": 0}, "on_each_pair's_order": {"agree": 4, "disagree": 2}}, "r²SCAN against r²SCAN+rVV10": {"on_each_member's_sign": {"agree": 4, "disagree": 0}, "on_each_pair's_order": {"agree": 5, "disagree": 0, "too_close_to_tell": 1}, "mean_difference": -0.048, "mean_absolute_difference_as_percent_of_the_mean_size": 11.1, "mean_absolute_difference_in_changes_between_members_as_percent_of_their_mean_size": 21.2}, "PBEsol against r²SCAN+rVV10": {"on_each_member's_sign": {"agree": 4, "disagree": 0}, "on_each_pair's_order": {"agree": 5, "disagree": 0, "too_close_to_tell": 1}, "mean_difference": -0.0148, "mean_absolute_difference_as_percent_of_the_mean_size": 3.4, "mean_absolute_difference_in_changes_between_members_as_percent_of_their_mean_size": 10.7}, "LDA against r²SCAN+rVV10": {"on_each_member's_sign": {"agree": 4, "disagree": 0}, "on_each_pair's_order": {"agree": 4, "disagree": 1, "too_close_to_tell": 1}, "mean_difference": 0.0652, "mean_absolute_difference_as_percent_of_the_mean_size": 23.2, "mean_absolute_difference_in_changes_between_members_as_percent_of_their_mean_size": 55.8}, "HSE06 against r²SCAN+rVV10": {"on_each_member's_sign": {"agree": 4, "disagree": 0}, "on_each_pair's_order": {"agree": 5, "disagree": 0, "too_close_to_tell": 1}, "mean_difference": -0.064, "mean_absolute_difference_as_percent_of_the_mean_size": 14.8, "mean_absolute_difference_in_changes_between_members_as_percent_of_their_mean_size": 13.8}}}]}